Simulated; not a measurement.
{"subject": "Diffusion of C as an interstitial along the (211) twin boundary of CuAl2 (θ phase)", "series": ["Interstitials diffusing along the (211) twin boundary of CuAl2 (θ phase), in which the moving element changes", "Diffusion of C as an interstitial along grain boundaries of CuAl2 (θ phase), in which the boundary changes"], "method": "Plane-wave PAW r²SCAN, at a cutoff of 450 eV, with no spin–orbit coupling, zero-point energy, tunnelling or entropy. The periodic cell has 144 sites and one defect, 8.4 Å from its images. Its size is fixed, as are the atoms at its second boundary, 14.1 Å away. The perfect crystal's cell has 96 sites, and meshes that are about as dense. A learned potential proposed the defect's forms and the hops between them, some of several atoms at once, within about 4.5 Å of the boundary. An optimiser of ours then relaxed on r²SCAN's forces the forms that might be lowest, and the forms and saddles of the lowest routes, aiming at 0.03 eV/Å, on 5 k-points and with a Gaussian smearing of 0.25 eV. Those runs had no spin. Hops in which atoms pass from site to site in a ring round the cell, or that take an antisite about half its width from the rest of the defect, were left out. Each relaxed hop was traced from end to end, in steps that move no atom by more than about 1 Å, so a short one may have no points but its ends and its top. No frequencies were calculated. Each energy is a single point on 27 k-points, with a search for lower electronic states, extrapolated from a smearing of 0.15 eV. There the program solves a few k-points and interpolates to the rest, and the search's trials take a coarser mesh. The other methods are such single points on r²SCAN's deciding structures, on 27 k-points, scaled to their own volume of CuAl2: PBEsol (390 eV, lengths × 1.0011) and RPBE (390 eV, lengths × 1.0199). Lengths, charges and moments are r²SCAN's. A route is a chain of hops that carries C on without end, at least partly along the named direction, and its migration barrier is its highest point over that defect's lowest form. Each migration barrier counts from the lowest state in its own cell, so where the boundary binds the mover it can have a higher one than the crystal and still carry more.", "known_errors": "In random cases without a gap, a second search, twice as hard and on another potential, changed the easiest direction's value by 0.03 eV on average (2% of the mean value), and by over 0.1 eV in 4 of 32, and the other direction's by 0.02 eV on average (1% of the mean value), and by over 0.1 eV in 3 of 32. In tests, mostly of metals' grain boundaries, a new search in a cell of about twice the area changed the easiest direction's value by 0.15 eV on average (8% of the mean value), and by over 0.1 eV in 7 of 12, and the other direction's by 0.13 eV on average (6% of the mean value), and by over 0.1 eV in 3 of 11. One ordered boundary or interface at 0 K isn't a real one, which is more disordered and has many routes.", "lab_check": "Too few measurements could be compared to pass or fail our migration barriers in conducting compounds. The mean error of r²SCAN was 1.56 eV for 3 loosely measured activation energies of guests in films of TiN (205% of their size, with all of ours too high). Such measurements disagree widely, and a film may have open gaps between its grains.", "clean_boundary": {"method": "r²SCAN", "crystal": "θ phase", "disorientation_deg": 68.16, "energy_J_m2": 0.283, "excess_volume_A": -0.0, "work_of_separation_J_m2": 2.2, "roomiest_hole_radius_A": 2.11, "roomiest_hole_radius_in_the_bulk_A": 1.85, "repeat_in_coincidence_cells": 1, "found_by": "A search of 873 trials on interatomic potentials, ranked by the learned PET-MAD, varied the grains' slide, the boundary's number of atoms and its repeat, at the crystal's composition. r²SCAN relaxed the lowest candidates, and this is the lowest of those that ended soundly, or the simplest that ties with it."}, "in_the_perfect_crystal": [{"defect": "C as an interstitial", "searched": {"PET-MAD": {"starts": 31, "forms": 4, "paths": 105}, "r²SCAN": {"forms": 1, "paths": 1, "further_tops_looked_at": 8}}, "forms": [{"form": "A", "C": {"neighbours_A": {"Al": [1.95, 1.95, 1.95, 1.96]}, "next_atom_beyond_those_A": 3.04, "Voronoi_volume_A3": 10.8, "Bader_charge_e": -2.75}, "over_the_lowest_form_eV": {"r²SCAN": 0.0}}], "main_hops": [{"hop": 1, "between_forms": ["A", "A"], "atoms_that_move_A": [["C", 2.4]], "C_at_the_top": {"neighbours_A": {"Al": [1.95, 1.96, 2.09, 2.36, 2.39], "Cu": [2.26, 2.26]}, "next_atom_beyond_those_A": 3.07, "Voronoi_volume_A3": 9.4, "Bader_charge_e": -2.74}, "top_over_its_two_ends_eV": {"r²SCAN": [0.85, 0.85]}, "top_over_the_lowest_form_eV": {"r²SCAN": 0.85}}], "lowest_route_in_any_direction": {"hops_in_a_repeat": 2, "repeat_A": 4.8, "highest_hop": 1, "migration_barrier_eV": {"r²SCAN": 0.85, "PBEsol": 0.72, "RPBE": 0.78}}}], "at_the_boundary": [{"defect": "C as an interstitial", "searched": {"PET-MAD": {"starts": 224, "forms": 46, "paths": 688}, "r²SCAN": {"forms": 6, "paths": 5, "further_tops_looked_at": 4}}, "forms": [{"form": "A", "C": {"height_A": 0.07, "neighbours_A": {"Al": [2.07, 2.08, 2.11, 2.12, 2.13, 2.23]}, "next_atom_beyond_those_A": 2.92, "Voronoi_volume_A3": 9.7}, "over_the_lowest_form_eV": {"r²SCAN": 0.0}}, {"form": "B", "C": {"height_A": 2.29, "neighbours_A": {"Al": [1.98, 2.0, 2.05, 2.1, 2.27], "Cu": [2.32]}, "next_atom_beyond_those_A": 2.68, "Voronoi_volume_A3": 9.6}, "over_the_lowest_form_eV": {"r²SCAN": 0.04}}, {"form": "C", "C": {"height_A": 1.02, "neighbours_A": {"Al": [1.98, 2.05, 2.07, 2.11, 2.17], "Cu": [2.15]}, "next_atom_beyond_those_A": 3.18, "Voronoi_volume_A3": 9.6}, "over_the_lowest_form_eV": {"r²SCAN": 0.13}}, {"form": "D", "C": {"height_A": 1.18, "neighbours_A": {"Al": [1.94, 1.94, 2.03, 2.05, 2.38]}, "next_atom_beyond_those_A": 3.0, "Voronoi_volume_A3": 10.6}, "over_the_lowest_form_eV": {"r²SCAN": 0.28}}, {"form": "E", "C": {"height_A": 0.01, "neighbours_A": {"Al": [2.01, 2.03, 2.03, 2.09, 2.12], "Cu": [2.25]}, "next_atom_beyond_those_A": 3.13, "Voronoi_volume_A3": 9.3, "Bader_charge_e": -3.0}, "over_the_lowest_form_eV": {"r²SCAN": 0.37}}, {"form": "F", "C": {"height_A": 0.38, "neighbours_A": {"Al": [1.92, 1.93, 1.96, 1.97]}, "next_atom_beyond_those_A": 3.07, "Voronoi_volume_A3": 11.1}, "over_the_lowest_form_eV": {"r²SCAN": 0.38}}], "main_hops": [{"hop": 1, "between_forms": ["F", "E"], "atoms_that_move_A": [["C", 1.2]], "C_at_the_top": {"height_A": 0.18, "neighbours_A": {"Al": [1.96, 2.01, 2.06, 2.16, 2.2]}, "next_atom_beyond_those_A": 2.68, "Voronoi_volume_A3": 10.1}, "top_over_its_two_ends_eV": {"r²SCAN": [0.1, 0.11]}, "top_over_the_lowest_form_eV": {"r²SCAN": 0.48}}, {"hop": 2, "between_forms": ["A", "D"], "atoms_that_move_A": [["C", 1.35]], "C_at_the_top": {"height_A": 0.68, "neighbours_A": {"Al": [1.95, 1.98, 2.01, 2.16]}, "next_atom_beyond_those_A": 2.57, "Voronoi_volume_A3": 10.8, "Bader_charge_e": -3.05}, "top_over_its_two_ends_eV": {"r²SCAN": [0.54, 0.27]}, "top_over_the_lowest_form_eV": {"r²SCAN": 0.54}}, {"hop": 3, "between_forms": ["C", "E"], "atoms_that_move_A": [["C", 2.32]], "C_at_the_top": {"height_A": 0.09, "neighbours_A": {"Al": [1.96, 1.96, 2.02, 2.04], "Cu": [2.43, 2.47]}, "next_atom_beyond_those_A": 3.16, "Voronoi_volume_A3": 10.2, "Bader_charge_e": -2.68}, "top_over_its_two_ends_eV": {"r²SCAN": [0.81, 0.58]}, "top_over_the_lowest_form_eV": {"r²SCAN": 0.95}}, {"hop": 4, "between_forms": ["F", "A"], "atoms_that_move_A": [["C", 1.9]], "C_at_the_top": {"height_A": 0.4, "neighbours_A": {"Al": [1.94, 1.94, 1.98, 2.13]}, "next_atom_beyond_those_A": 2.57, "Voronoi_volume_A3": 10.9}, "top_over_its_two_ends_eV": {"r²SCAN": [0.61, 0.99]}, "top_over_the_lowest_form_eV": {"r²SCAN": 0.99}}], "lowest_route_along_[01-1]": {"hops_in_a_repeat": 5, "repeat_A": {"[01-1]": 0.84, "normal to [01-1]": 4.8}, "highest_hop": 4, "migration_barrier_eV": {"r²SCAN": 0.99, "PBEsol": 0.95, "RPBE": 0.75}}, "lowest_route_along_the_normal_to_[01-1]": {"hops_in_a_repeat": 5, "repeat_A": {"[01-1]": 0.84, "normal to [01-1]": 4.8}, "highest_hop": 4, "migration_barrier_eV": {"r²SCAN": 0.99, "PBEsol": 0.95, "RPBE": 0.75}}}], "result": {"in the perfect crystal": {"migration_barrier_eV": {"r²SCAN": 0.85, "PBEsol": 0.72, "RPBE": 0.78}}, "along [01-1]": {"migration_barrier_eV": {"r²SCAN": 0.99, "PBEsol": 0.95, "RPBE": 0.75}}, "along the normal to [01-1]": {"migration_barrier_eV": {"r²SCAN": 0.99, "PBEsol": 0.95, "RPBE": 0.75}}, "segregation_energy_eV_negative_if_bound": {"r²SCAN": -0.2, "PBEsol": -0.31, "RPBE": -0.14}, "easiest_direction_less_the_perfect_crystal_eV": {"r²SCAN": 0.14, "PBEsol": 0.23, "RPBE": -0.03}, "with_the_segregation_energy_counted": {"about": "That difference plus the segregation energy is the change in the activation energy of the flux that this defect carries, while it's dilute and in equilibrium with the perfect crystal. A strongly bound one soon fills its sites, and then gains less. Another defect may carry more.", "easiest_direction_less_the_perfect_crystal_eV": {"r²SCAN": -0.06, "PBEsol": -0.08, "RPBE": -0.17}, "agreement": "The methods agree on the sign. In r²SCAN, PBEsol and RPBE that flux has a lower activation energy along the boundary. They span 0.11 eV, or 65% of the largest."}, "log10_rates": {"about": "The common logarithm of (kT/h) exp(−E/kT), per second, with that migration barrier as E. The prefactor is assumed, and entropies and correlation are left out, so it may be off by a few powers of ten. It's for a defect that is already there.", "at_100_C": {"easiest direction": {"r²SCAN": -0.5, "PBEsol": 0.1, "RPBE": 2.8, "spread": 3.3}, "perfect crystal": {"r²SCAN": 1.4, "PBEsol": 3.2, "RPBE": 2.4, "spread": 1.8}}, "at_400_C": {"easiest direction": {"r²SCAN": 5.7, "PBEsol": 6.0, "RPBE": 7.5, "spread": 1.8}, "perfect crystal": {"r²SCAN": 6.8, "PBEsol": 7.8, "RPBE": 7.3, "spread": 1.0}}}}, "structures": {"of": "C as an interstitial, at the boundary, relaxed in r²SCAN", "cell_A": [[6.8402, -4.8015, 0.0], [1.689, 9.603, 0.0], [0.0, 0.0, 28.1067]], "boundary_at_z_A": 14.05, "symbols": "Cu Al Al Al Al Cu Cu Al Al Al Al Cu Cu Al Al Al Al Cu Cu Al Al Al Al Cu Cu Al Al Al Al Cu Cu Al Al Al Al Cu Cu Al Al Al Al Cu Cu Al Al Al Al Cu Cu Al Al Al Al Cu Cu Al Al Al Al Cu Cu Al Al Al Al Cu Cu Al Al Al Al Cu Cu Al Al Al Al Cu Cu Al Al Al Al Cu Cu Al Al Al Al Cu Cu Al Al Al Al Cu Cu Al Al Al Al Cu Cu Al Al Al Al Cu Cu Al Al Al Al Cu Cu Al Al Al Al Cu Cu Al Al Al Al Cu Cu Al Al Al Al Cu Cu Al Al Al Al Cu Cu Al Al Al Al Cu C", "lowest_form_A": [[1.46, 2.08, 0.71], [5.3, 4.05, 1.02], [6.82, 1.18, 1.32], [2.38, 4.43, 1.5], [3.8, 1.88, 1.7], [7.63, 3.55, 1.82], [1.59, 2.34, 26.37], [5.43, 0.67, 26.75], [0.71, 0.08, 27.03], [3.82, 3.08, 27.09], [7.02, 2.82, 27.39], [3.09, 0.71, 27.65], [2.31, 6.88, 0.71], [6.14, 8.85, 1.02], [7.67, 5.98, 1.32], [3.22, 9.23, 1.5], [4.64, 6.68, 1.7], [8.48, 8.35, 1.82], [2.43, 7.14, 26.37], [6.27, 5.47, 26.75], [1.55, 4.88, 27.03], [4.67, 7.88, 27.09], [7.87, 7.62, 27.39], [3.93, 5.51, 27.65], [5.33, 0.28, 3.06], [1.45, 2.03, 3.26], [3.85, 4.2, 3.67], [6.16, 2.59, 3.71], [8.49, 4.68, 4.01], [3.81, 1.72, 4.24], [2.3, 3.17, 5.39], [5.31, 0.16, 5.61], [7.66, 2.31, 5.92], [2.32, 0.7, 6.06], [4.66, 2.86, 6.34], [8.49, 4.63, 6.56], [6.16, 1.3, 7.71], [2.31, 3.07, 7.96], [3.82, 0.42, 8.27], [6.99, 3.62, 8.36], [0.82, 0.93, 8.69], [4.65, 2.78, 8.86], [3.16, 4.19, 10.13], [6.14, 1.25, 10.25], [0.81, 3.32, 10.53], [3.18, 1.7, 10.64], [5.48, 3.93, 11.02], [0.84, 0.87, 11.26], [6.93, 2.4, 12.33], [3.21, 4.14, 12.72], [7.84, 4.65, 12.92], [4.65, 1.7, 12.91], [1.36, 1.76, 13.46], [5.53, 4.18, 13.6], [7.05, 2.76, 14.78], [3.21, 0.7, 15.03], [1.8, 3.61, 15.39], [6.15, 0.46, 15.53], [4.65, 3.04, 15.69], [0.84, 1.29, 15.99], [3.2, 4.6, 17.15], [7.07, 2.83, 17.32], [4.67, 0.65, 17.73], [2.34, 2.27, 17.81], [0.04, 0.14, 18.1], [4.71, 3.12, 18.27], [6.22, 1.67, 19.45], [3.22, 4.65, 19.68], [0.87, 2.51, 20.01], [6.21, 4.12, 20.12], [3.88, 1.97, 20.41], [0.04, 0.18, 20.64], [2.39, 3.5, 21.8], [6.23, 1.72, 22.02], [4.73, 4.34, 22.36], [1.56, 1.17, 22.42], [7.73, 3.84, 22.76], [3.9, 2.01, 22.96], [5.39, 0.56, 24.17], [2.4, 3.52, 24.33], [7.73, 1.43, 24.61], [5.36, 3.03, 24.82], [3.07, 0.82, 25.09], [7.74, 3.9, 25.32], [6.18, 5.08, 3.06], [2.3, 6.83, 3.26], [4.7, 9.0, 3.67], [7.0, 7.39, 3.71], [9.33, 9.48, 4.01], [4.66, 6.52, 4.23], [3.15, 7.97, 5.4], [6.15, 4.98, 5.6], [8.49, 7.11, 5.93], [3.16, 5.5, 6.05], [5.5, 7.65, 6.35], [9.35, 9.43, 6.56], [7.0, 6.09, 7.73], [3.14, 7.86, 7.95], [4.65, 5.23, 8.28], [7.83, 8.42, 8.35], [1.66, 5.73, 8.71], [5.49, 7.55, 8.89], [3.98, 8.98, 10.07], [6.99, 6.04, 10.27], [1.65, 8.12, 10.56], [4.01, 6.54, 10.72], [6.33, 8.74, 11.0], [1.65, 5.62, 11.29], [7.81, 7.23, 12.32], [3.93, 8.83, 12.66], [8.63, 9.5, 12.96], [5.56, 6.53, 12.99], [2.32, 6.71, 13.37], [6.28, 8.89, 13.58], [8.01, 7.65, 14.78], [4.13, 5.67, 15.13], [2.57, 8.48, 15.34], [7.02, 5.23, 15.53], [5.63, 7.76, 15.77], [1.75, 6.1, 15.88], [4.06, 9.38, 17.12], [7.93, 7.64, 17.36], [5.54, 5.45, 17.73], [3.21, 7.07, 17.78], [0.89, 4.98, 18.08], [5.57, 7.92, 18.3], [7.07, 6.46, 19.48], [4.07, 9.44, 19.68], [1.72, 7.31, 20.0], [7.06, 8.93, 20.12], [4.72, 6.76, 20.41], [0.88, 4.98, 20.63], [3.23, 8.3, 21.8], [7.08, 6.51, 22.03], [5.58, 9.14, 22.36], [2.4, 5.97, 22.41], [8.57, 8.65, 22.76], [4.74, 6.81, 22.96], [6.24, 5.36, 24.17], [3.24, 8.33, 24.33], [8.57, 6.23, 24.62], [6.21, 7.83, 24.82], [3.91, 5.62, 25.09], [8.59, 8.71, 25.31], [3.15, 2.57, 14.12]], "top_of_the_easiest_route_A": [[1.46, 2.08, 0.71], [5.3, 4.05, 1.02], [6.82, 1.18, 1.32], [2.38, 4.43, 1.5], [3.8, 1.88, 1.7], [7.63, 3.55, 1.82], [1.59, 2.34, 26.37], [5.43, 0.67, 26.75], [0.71, 0.08, 27.03], [3.82, 3.08, 27.09], [7.02, 2.82, 27.39], [3.09, 0.71, 27.65], [2.31, 6.88, 0.71], [6.14, 8.85, 1.02], [7.67, 5.98, 1.32], [3.22, 9.23, 1.5], [4.64, 6.68, 1.7], [8.48, 8.35, 1.82], [2.43, 7.14, 26.37], [6.27, 5.47, 26.75], [1.55, 4.88, 27.03], [4.67, 7.88, 27.09], [7.87, 7.62, 27.39], [3.93, 5.51, 27.65], [5.32, 0.28, 3.05], [1.44, 2.03, 3.26], [3.84, 4.2, 3.67], [6.15, 2.6, 3.7], [8.47, 4.69, 4.0], [3.79, 1.73, 4.22], [2.28, 3.18, 5.38], [5.28, 0.18, 5.59], [7.62, 2.32, 5.92], [2.28, 0.71, 6.04], [4.62, 2.85, 6.33], [8.46, 4.64, 6.54], [6.11, 1.29, 7.72], [2.25, 3.07, 7.92], [3.76, 0.44, 8.27], [6.93, 3.64, 8.32], [0.76, 0.96, 8.68], [4.6, 2.76, 8.86], [3.08, 4.2, 10.04], [6.06, 1.23, 10.26], [0.73, 3.33, 10.54], [3.11, 1.78, 10.7], [5.43, 3.95, 10.96], [0.7, 0.91, 11.24], [6.87, 2.45, 12.31], [3.1, 4.14, 12.64], [8.12, 4.45, 13.05], [4.63, 1.8, 13.01], [1.41, 2.08, 13.35], [5.46, 4.27, 13.55], [7.06, 2.87, 14.82], [3.28, 0.88, 15.15], [1.8, 3.73, 15.38], [6.21, 0.51, 15.52], [4.76, 3.02, 15.79], [0.95, 1.33, 15.91], [3.26, 4.57, 17.19], [7.11, 2.84, 17.37], [4.75, 0.64, 17.75], [2.42, 2.26, 17.8], [0.1, 0.16, 18.09], [4.77, 3.11, 18.35], [6.27, 1.65, 19.51], [3.28, 4.63, 19.72], [0.93, 2.49, 20.02], [6.26, 4.12, 20.14], [3.92, 1.95, 20.44], [0.08, 0.16, 20.66], [2.42, 3.49, 21.82], [6.27, 1.7, 22.05], [4.76, 4.34, 22.38], [1.59, 1.16, 22.43], [7.76, 3.83, 22.77], [3.92, 2.0, 22.99], [5.41, 0.56, 24.18], [2.42, 3.52, 24.34], [7.74, 1.42, 24.62], [5.38, 3.03, 24.83], [3.08, 0.82, 25.09], [7.76, 3.9, 25.32], [6.16, 5.08, 3.05], [2.29, 6.83, 3.25], [4.68, 9.0, 3.67], [6.99, 7.4, 3.7], [9.32, 9.49, 4.0], [4.63, 6.53, 4.23], [3.12, 7.97, 5.39], [6.12, 4.97, 5.59], [8.48, 7.12, 5.92], [3.13, 5.5, 6.04], [5.47, 7.67, 6.32], [9.31, 9.45, 6.54], [6.96, 6.11, 7.68], [3.1, 7.9, 7.94], [4.62, 5.23, 8.26], [7.79, 8.42, 8.33], [1.61, 5.75, 8.68], [5.45, 7.59, 8.85], [3.94, 9.03, 10.08], [6.93, 6.05, 10.22], [1.59, 8.15, 10.5], [3.93, 6.53, 10.58], [6.29, 8.69, 11.01], [1.58, 5.67, 11.22], [7.58, 7.08, 12.44], [4.14, 9.35, 12.59], [8.54, 9.46, 12.83], [5.09, 6.8, 13.03], [2.06, 6.5, 13.5], [6.34, 8.98, 13.66], [8.0, 7.7, 14.82], [4.11, 5.64, 15.2], [2.66, 8.42, 15.42], [7.07, 5.33, 15.45], [5.66, 7.85, 15.84], [1.73, 6.12, 16.0], [4.1, 9.4, 17.17], [7.98, 7.62, 17.37], [5.62, 5.44, 17.73], [3.29, 7.06, 17.78], [0.92, 4.94, 18.11], [5.63, 7.92, 18.35], [7.13, 6.45, 19.5], [4.11, 9.44, 19.7], [1.78, 7.3, 20.0], [7.12, 8.92, 20.15], [4.77, 6.76, 20.43], [0.93, 4.97, 20.65], [3.27, 8.29, 21.81], [7.12, 6.51, 22.05], [5.61, 9.14, 22.38], [2.44, 5.96, 22.43], [8.6, 8.64, 22.77], [4.77, 6.81, 22.98], [6.25, 5.36, 24.18], [3.27, 8.32, 24.34], [8.59, 6.22, 24.62], [6.22, 7.83, 24.83], [3.93, 5.63, 25.09], [8.6, 8.7, 25.32], [10.23, 3.1, 13.65]]}, "run_times": ["search for forms and paths on the learned potential PET-MAD (145 atoms): 3,265 s on 16 vCPUs (AMD EPYC).", "r²SCAN relaxations of forms, paths and saddles in the DFT code, 21 runs (97 to 145 atoms): 67 to 3,496 s each on 8 vCPUs (AMD EPYC, Intel Xeon).", "search for forms and paths on the learned potential PET-MAD, 13 runs (97 to 145 atoms): 3 to 661 s each on 8 vCPUs (AMD EPYC, Intel Xeon).", "r²SCAN single point, with a search for lower electronic states, in the DFT code, 10 runs (145 atoms): 33 to 51 s each on one H100.", "PBEsol stresses of the perfect crystal, for its lattice, in the DFT code (6 atoms): 51 s on 16 vCPUs (AMD EPYC).", "PBEsol single point, with a search for lower electronic states, in the DFT code, 5 runs (144 to 145 atoms): 17 to 28 s each on one H100.", "RPBE stresses of the perfect crystal, for its lattice, in the DFT code (6 atoms): 49 s on 16 vCPUs (AMD EPYC).", "RPBE single point, with a search for lower electronic states, in the DFT code, 5 runs (144 to 145 atoms): 18 to 24 s each on one H100.", "r²SCAN single point, with a search for lower electronic states, in the DFT code (144 atoms): 30 s on one H200.", "r²SCAN single point, with a search for lower electronic states, in the DFT code, 3 runs (96 to 97 atoms): 247 to 390 s each on 8 vCPUs (AMD EPYC, Intel Xeon).", "PBEsol single point, with a search for lower electronic states, in the DFT code, 3 runs (96 to 97 atoms): 158 to 239 s each on 8 vCPUs (AMD EPYC).", "RPBE single point, with a search for lower electronic states, in the DFT code, 3 runs (96 to 97 atoms): 126 to 181 s each on 8 vCPUs (AMD EPYC, Intel Xeon)."]}